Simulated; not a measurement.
{"material": "Pmc2₁ AlGaN₂(100) [wurtzite (11-20)] on P-3m1 GeSb₄Te₇(0001)", "family": "junctions of semiconductors and insulators", "design": {"substrate": "GeSb4Te7", "film": "AlGaN2", "fit": 1}, "method": "Our DFT code. r²SCAN+rVV10 with PAW at 480 eV and a dipole correction, on two stoichiometric slabs that meet at one interface, in vacuum. A metal's slab is about 12 Å thick, and another's about 18 to 22 Å, or less in the densest crystals. The learned potential PET-MAD, with D3, thins the strained film, relaxes each slab's far face, and searches the placings of a few stored endings. It moves a magnetic metal, and some other magnets, only as a whole, and those thin as a usual metal does. For up to three pairs of endings, DFT then relaxes up to 6 Å on each side of the interface, with the rest of the film rigid, and the same atoms of each slab alone. The values are those of the pair with the highest work of separation less the cost of its two cuts, which is the potential's less what the bare slabs gain in DFT. Band edges are the unstrained bulk crystals' in HSE06, plus spin–orbit shifts from r²SCAN in VASP where an element is as heavy as Cu (in a magnet, only with Se, Br, Te or I). They are lined up by the atoms' potentials in each slab's middle, and followed to the interface along any field there. Where a metal's carriers enter r²SCAN's own bands, they are read just behind the relaxed atoms. The crystals were relaxed once beforehand in VASP's r²SCAN+rVV10, and PET-MAD ranked their faces.", "check_against_measurements": {"summary": "The valence offsets were compared with published measurements on 103 pairs, whatever face was measured, and the conduction offsets on 40, many of them derived from measured gaps. They were 0.91 and 0.93 eV off (root mean square). Half of the valence offsets were within 0.38 eV, but 19 missed by over 1 eV, and the worst by 3.9 eV. Sorted afterwards, those with a face that is said to be made neutral by a partly filled plane, or with a warning of a field, did no better than predicting no change, and those with a gap of over 6 eV were about 1.2 eV off. The work and the dipole are unchecked. About a fifth of the library was added after this comparison: most of its magnets, ordered alloys and semimetals, every crystal of over 24 atoms, and those with Pr, Nd or a noble gas.", "properties": {"valence offset": {"bar": "missed, with a mean error in a change of 0.92 eV, against a bar of 0.35 and 1.76 for predicting no change", "least_change_taken_as_resolved": "0.95 eV"}, "conduction offset": {"bar": "missed, with a mean error in a change of 0.70 eV, against a bar of 0.35 and 1.42 for predicting no change", "least_change_taken_as_resolved": "0.95 eV"}}}, "no_result": "The band edges of bulk GeSb₄Te₇ couldn't be calculated, so no DFT was run on the interface. The electrons did not reach self-consistency.", "run_times": ["structure search with the learned potential PET-MAD and D3 (276 atoms): 1,251 s on 16 vCPUs (Intel Xeon).", "r²SCAN+rVV10 potentials and edges of a bulk crystal in our DFT code, 2 runs (8 to 12 atoms): 5 to 17 s each on 16 vCPUs (AMD EPYC).", "HSE06 band edges of a bulk crystal in our DFT code, 2 runs (8 to 12 atoms): 7 to 36 s each on 16 vCPUs (AMD EPYC)."]}